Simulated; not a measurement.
{"formula": "Ca5P9", "space_group": "Fdd2", "property": "plasma frequency and Fermi velocity", "method": {"name": "r²SCAN", "program": "The DFT code and BoltzTraP2 26.3.1", "known_error": "In our tests on 28 metals, its plasma frequencies missed the measured ones by 13% in the median and were mostly too high, most of all in the magnets Fe and FeSn, at 1.7 and 2.6 times the measured."}, "notes": ["BoltzTraP2 interpolated the bands from 450 irreducible k-points. The sums over the Fermi surface are at 300 K, without spin–orbit coupling. The plasma frequency is Drude's, unscreened. All electrons are taken to have one mean free path λ, which isn't calculated. Correlations that make electrons heavier are left out."], "values": {"plasma_frequency_eV": 1.16, "rms_fermi_velocity_1e5_m_per_s": 1.91, "resistivity_times_mean_free_path_1e-16_ohm_m2": 76.8, "lowest_plasma_frequency_eV": 0.87, "highest_plasma_frequency_eV": 1.53, "resistivity_times_mean_free_path_along_best_axis_1e-16_ohm_m2": 47.1, "resistivity_times_mean_free_path_along_worst_axis_1e-16_ohm_m2": 113}, "structure": {"cell": {"a": 14.539, "b": 17.279, "c": 9.719}, "sites": [["Ca", "8a", 0, 0, 0], ["Ca", "16b", 0.0135, 0.1095, 0.3556], ["Ca", "16b", 0.0259, 0.189, 0.7769], ["P", "8a", 0, 0, 0.5754], ["P", "16b", 0.0325, 0.3291, 0.5943], ["P", "16b", 0.1072, 0.2391, 0.4848], ["P", "16b", 0.1107, 0.0383, 0.7106], ["P", "16b", 0.1156, 0.1748, 0.0525]], "relaxed_in": "r²SCAN", "starting_structure": "a guess, made by putting other elements into another crystal's structure, and relaxing or resizing it with learned potentials"}, "ground_state": {"method": "r²SCAN", "program": "dft", "energy_above_hull_meV_per_atom": 99, "magnetic_order": "none"}, "notes_on_the_results": {"notes": ["The plasma frequency is 1.53 eV along a, 0.96 along c and 0.87 along b, with a root mean square of 1.16. On their own k-mesh, these sums have 0.31 states per eV and atom at the Fermi level.", "The resistivity times λ is 47.1 × 10⁻¹⁶ Ω m² along a, 111 along c and 113 along b, with a harmonic mean of 76.8.", "The remaining notes are on the crystal's structure and ground state.", "The ground state's Fermi level lies about 0.5 eV below a gap of about 0.5 eV, with 2 holes between them for every 28 atoms."]}, "run_times": {"this_property": ["r²SCAN single point with band energies, 7 runs (28 atoms, 72 k-points): from 26 s (bands at 31 k-points) to 2.9 min (bands at 450 k-points) on 16 vCPUs (AMD EPYC), summing to 13 min.", "BoltzTraP2, band interpolation and Boltzmann transport, 4 runs (28 atoms, 4 bands): from 2 s (177 irreducible k-points) to 3 s (450 irreducible k-points) on 4 vCPUs (AMD EPYC), summing to 11 s.", "Together these used 3.4 vCPU-hours."]}}